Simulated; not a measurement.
{"formula": "ScNi3Al9", "space_group": "R32", "property": "orbital make-up of the electronic states", "method": {"name": "r²SCAN, with Löwdin's projections of the states", "program": "our DFT code", "known_error": "In our tests on 61 crystals, our DFT code and VASP agreed within 0.05 eV on a centre and 1 point on a share nine times in ten, but another choice of orbitals often changes a share by 10 to 60% of itself, and typically moves a centre by 0.1 eV, or by 0.3 for an early metal's d and 0.7 for a metal's p."}, "notes": ["Our DFT code projects the states on free atoms' orbitals, made orthogonal by Löwdin's method, and our own script averages over energy, so counts and shares are approximate.", "A shell's centre is the mean energy of the middle 80% of its filled states, over all its element's atoms, and its marks are the means around their 10% and 90% points. Its count includes its share of the bonds, so a formally empty shell has one too.", "Energies are from the Fermi level, and states are counted down to −12 eV, or −17 for Sc 3d and Al 3p. A shell may have gaps between its marks, so its centre is a mean and needn't be a level. Weight in a distant band can pull a mark far out, and the centre too.", "Densities of states are of both spins, and are converged to about 5%, except beside narrow peaks and in dips. Those at the Fermi level are averaged over about 0.1 eV, so beside a steep edge they take in its tail.", "The rest of the states lies in shells that aren't named, such as most elements' outer s, or in no orbital, as between the atoms. Most metals' empty p shells aren't projected on, so their neighbours' counts and shares take in part of that weight.", "The d shell of Sc is wide enough to take in part of the neighbours' states, so its weight in the filled states and at the Fermi level can be too high."], "values": {"filled_shells": {"Sc 3d": {"electrons_per_atom": 2.0, "centre_eV": -1.91, "lower_mark_eV": -5.3, "upper_mark_eV": -0.4}, "Ni 3d": {"electrons_per_atom": 8.9, "centre_eV": -2.68, "lower_mark_eV": -3.8, "upper_mark_eV": -1.5}, "Al 3p": {"electrons_per_atom": 2.2, "centre_eV": -3.68, "lower_mark_eV": -7.8, "upper_mark_eV": -0.9}}, "states_at_the_fermi_level_per_eV_per_atom": 0.17, "mean_states_per_eV_per_atom_in_ranges_from_the_fermi_level": {"−1.5 to 0 eV": 0.45, "−0.3 to 0 eV": 0.21, "0 to 0.3 eV": 0.14, "0 to 1.5 eV": 0.25}, "shares_at_the_fermi_level_percent": {"Al 3p": 48, "Sc 3d": 19, "Ni 3d": 19, "the rest": 14}, "states_at_the_fermi_level_per_eV_per_atom_of_its_element": {"Sc 3d": 0.43, "Ni 3d": 0.14, "Al 3p": 0.12}}, "structure": {"cell": {"a": 7.174, "c": 27.013}, "sites": [["Sc", "6c", 0, 0, 0.1669], ["Ni", "18f", 0, 0.6603, 0.4187], ["Al", "6c", 0, 0, 0.0532], ["Al", "6c", 0, 0, 0.2805], ["Al", "6c", 0, 0, 0.3888], ["Al", "9d", 0.6655, 0, 0], ["Al", "9e", 0.7856, 0, 0.5], ["Al", "18f", 0, 0.3334, 0.4355]], "relaxed_in": "r²SCAN", "starting_structure": "a guess, made by putting other elements into another crystal's structure, and relaxing or resizing it with learned potentials"}, "ground_state": {"method": "r²SCAN", "program": "our DFT code", "energy_above_hull_meV_per_atom": 0, "magnetic_order": "none"}, "notes_on_the_results": {"notes": ["Within 1.5 eV of the Fermi level the density of states, per eV and atom and averaged over about 0.1 eV, is highest (0.75) at −1.30 eV. Within 1.5 eV of the Fermi level it is lowest (0.12) at +0.35 eV."]}, "run_times": {"this_property": ["Our DFT code, r²SCAN single point with density of states (26 atoms, 6×6×6 k-mesh, 11×11×11 k-mesh for the density of states): 1.8 min on 16 vCPUs (AMD EPYC)."]}}